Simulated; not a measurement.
{"series": "Wet etching by OH⁻ with N(CH₃)₄⁺, with 3 further water molecules: Si–NH₂, with NH₂ or OH on the centre", "what_changes": "the number of OH groups on the centre", "about": "These values are gathered from the members' own records, and the series may have further members that aren't given here. A pair of members is compared in the methods that have both. The methods disagree on it if two put it in opposite orders, each by more than any stated margin, and it's otherwise too close to tell if one is within that margin. Signs are counted likewise. A percentage is null where the mean size is within the margin. Agreement between methods doesn't show that they're right.", "quantities": [{"quantity": "the free-energy barrier at 25 °C, in kJ/mol, as the largest rise from the separate reactants, their complex or an intermediate", "methods_and_checks": ["Each cluster is a free molecule, whose name gives the bond that breaks after a dash, or as atoms 1 and 2 of its SMILES, and one step's rate isn't a film's etch rate. The functionals' values are def2-TZVPD single points by PySCF 2.15.1, in SMD water unless another continuum is named, on B3LYP-D4's structures, which a learned potential proposed, and with B3LYP-D4's vibrations. Any CCSD(T) is Psi4 1.11's DLPNO, with MP2's correction to the basis limit and ωB97M-V's solvation. The separate reactants are the cluster alone, and the etchant with its waters, each at 1 mol/L but for water, which is pure. Every method's barrier is along the path whose top is the lowest found by ωB97M-V, though it may start from a minimum beside that path, and every method's highest free energy is on that same path, which needn't be the lowest by the other methods. These calculations missed their check against measurements. ωB97M-V's barriers are 13 kJ/mol (17%) off on average for molecules in water, and order 49 of 53 clearly different pairs rightly, but its differences are about as far off as the measured ones are large. Against films' etch rates it's 27 kJ/mol (30%) off for Si, Ge and their compounds, and 44 (54%) too low for metals' oxides. It orders only 24 of 35 clear pairs of films rightly, and wrongly makes nitride faster than silica in dilute HF, and Ge slower than Si in H₂O₂.", "Water's own path also runs in such a bath, so a barrier above water's doesn't mean that this etchant slows the step.", "The etchant's parts start together, and the cost of bringing them together from a dilute bath is left out."], "members": [{"member": "Si(NH₂)₃–NH₂", "note": "Associative. Its zero leaves out the coming together of C₄H₁₂N⁺ and OH⁻ from a dilute bath, whose free energy is +6 kJ/mol by ωB97M-V at 1 mol/L, from three waters round each.", "ωB97M-V": 65.9, "PBE0-D3(BJ)": 68.1, "r²SCAN-D4": 64.3, "LC-ωPBE-D3(BJ)": 71.3, "ωB97M-V in C-PCM": 62.0}, {"member": "Si(NH₂)₂(OH)–NH₂", "note": "Associative. Its zero leaves out the coming together of C₄H₁₂N⁺ and OH⁻ from a dilute bath, whose free energy is +6 kJ/mol by ωB97M-V at 1 mol/L, from three waters round each.", "ωB97M-V": 61.0, "PBE0-D3(BJ)": 68.9, "r²SCAN-D4": 63.6, "LC-ωPBE-D3(BJ)": 69.3, "ωB97M-V in C-PCM": 63.1}, {"member": "Si(NH₂)(OH)₂–NH₂", "note": "Associative. Its zero leaves out the coming together of C₄H₁₂N⁺ and OH⁻ from a dilute bath, whose free energy is +6 kJ/mol by ωB97M-V at 1 mol/L, from three waters round each.", "ωB97M-V": 55.3, "PBE0-D3(BJ)": 61.8, "r²SCAN-D4": 59.3, "LC-ωPBE-D3(BJ)": 58.5, "ωB97M-V in C-PCM": 50.5}, {"member": "Si(OH)₃–NH₂", "note": "Associative. Its zero leaves out the coming together of C₄H₁₂N⁺ and OH⁻ from a dilute bath, whose free energy is +6 kJ/mol by ωB97M-V at 1 mol/L, from three waters round each.", "ωB97M-V": 49.0, "PBE0-D3(BJ)": 54.2, "r²SCAN-D4": 52.2, "LC-ωPBE-D3(BJ)": 50.0, "ωB97M-V in C-PCM": 61.8}], "agreement": {"margin": 4.0, "all methods": {"on_each_member's_sign": {"agree": 4, "disagree": 0}, "on_each_pair's_order": {"agree": 2, "disagree": 1, "too_close_to_tell": 3}}, "PBE0-D3(BJ) against ωB97M-V": {"on_each_member's_sign": {"agree": 4, "disagree": 0}, "on_each_pair's_order": {"agree": 5, "disagree": 0, "too_close_to_tell": 1}, "mean_difference": 5.45, "mean_absolute_difference_as_percent_of_the_mean_size": 9.4, "mean_absolute_difference_in_changes_between_members_as_percent_of_their_mean_size": 32.6}, "r²SCAN-D4 against ωB97M-V": {"on_each_member's_sign": {"agree": 4, "disagree": 0}, "on_each_pair's_order": {"agree": 5, "disagree": 0, "too_close_to_tell": 1}, "mean_difference": 2.05, "mean_absolute_difference_as_percent_of_the_mean_size": 4.9, "mean_absolute_difference_in_changes_between_members_as_percent_of_their_mean_size": 30.9}, "LC-ωPBE-D3(BJ) against ωB97M-V": {"on_each_member's_sign": {"agree": 4, "disagree": 0}, "on_each_pair's_order": {"agree": 5, "disagree": 0, "too_close_to_tell": 1}, "mean_difference": 4.47, "mean_absolute_difference_as_percent_of_the_mean_size": 7.7, "mean_absolute_difference_in_changes_between_members_as_percent_of_their_mean_size": 42.7}, "ωB97M-V in C-PCM against ωB97M-V": {"on_each_member's_sign": {"agree": 4, "disagree": 0}, "on_each_pair's_order": {"agree": 2, "disagree": 1, "too_close_to_tell": 3}, "mean_difference": 1.55, "mean_absolute_difference_as_percent_of_the_mean_size": 10.2, "mean_absolute_difference_in_changes_between_members_as_percent_of_their_mean_size": 104.3}}}, {"quantity": "the path's highest free energy above the separate reactants at 25 °C, in kJ/mol", "methods_and_checks": ["Each cluster is a free molecule, whose name gives the bond that breaks after a dash, or as atoms 1 and 2 of its SMILES, and one step's rate isn't a film's etch rate. The functionals' values are def2-TZVPD single points by PySCF 2.15.1, in SMD water unless another continuum is named, on B3LYP-D4's structures, which a learned potential proposed, and with B3LYP-D4's vibrations. Any CCSD(T) is Psi4 1.11's DLPNO, with MP2's correction to the basis limit and ωB97M-V's solvation. The separate reactants are the cluster alone, and the etchant with its waters, each at 1 mol/L but for water, which is pure. Every method's barrier is along the path whose top is the lowest found by ωB97M-V, though it may start from a minimum beside that path, and every method's highest free energy is on that same path, which needn't be the lowest by the other methods. These calculations missed their check against measurements. ωB97M-V's barriers are 13 kJ/mol (17%) off on average for molecules in water, and order 49 of 53 clearly different pairs rightly, but its differences are about as far off as the measured ones are large. Against films' etch rates it's 27 kJ/mol (30%) off for Si, Ge and their compounds, and 44 (54%) too low for metals' oxides. It orders only 24 of 35 clear pairs of films rightly, and wrongly makes nitride faster than silica in dilute HF, and Ge slower than Si in H₂O₂.", "Water's own path also runs in such a bath, so a barrier above water's doesn't mean that this etchant slows the step.", "The etchant's parts start together, and the cost of bringing them together from a dilute bath is left out."], "members": [{"member": "Si(NH₂)₃–NH₂", "ωB97M-V": 65.9, "PBE0-D3(BJ)": 68.1, "r²SCAN-D4": 64.3, "LC-ωPBE-D3(BJ)": 71.3, "ωB97M-V in C-PCM": 62.0}, {"member": "Si(NH₂)₂(OH)–NH₂", "ωB97M-V": 61.0, "PBE0-D3(BJ)": 64.6, "r²SCAN-D4": 59.1, "LC-ωPBE-D3(BJ)": 69.3, "ωB97M-V in C-PCM": 60.3}, {"member": "Si(NH₂)(OH)₂–NH₂", "ωB97M-V": 48.9, "PBE0-D3(BJ)": 51.0, "r²SCAN-D4": 47.4, "LC-ωPBE-D3(BJ)": 54.3, "ωB97M-V in C-PCM": 44.1}, {"member": "Si(OH)₃–NH₂", "ωB97M-V": 37.2, "PBE0-D3(BJ)": 40.5, "r²SCAN-D4": 35.3, "LC-ωPBE-D3(BJ)": 42.9, "ωB97M-V in C-PCM": 41.1}], "agreement": {"margin": 4.0, "all methods": {"on_each_member's_sign": {"agree": 4, "disagree": 0}, "on_each_pair's_order": {"agree": 4, "disagree": 0, "too_close_to_tell": 2}}, "PBE0-D3(BJ) against ωB97M-V": {"on_each_member's_sign": {"agree": 4, "disagree": 0}, "on_each_pair's_order": {"agree": 5, "disagree": 0, "too_close_to_tell": 1}, "mean_difference": 2.8, "mean_absolute_difference_as_percent_of_the_mean_size": 5.3, "mean_absolute_difference_in_changes_between_members_as_percent_of_their_mean_size": 5.7}, "r²SCAN-D4 against ωB97M-V": {"on_each_member's_sign": {"agree": 4, "disagree": 0}, "on_each_pair's_order": {"agree": 6, "disagree": 0}, "mean_difference": -1.73, "mean_absolute_difference_as_percent_of_the_mean_size": 3.2, "mean_absolute_difference_in_changes_between_members_as_percent_of_their_mean_size": 1.5}, "LC-ωPBE-D3(BJ) against ωB97M-V": {"on_each_member's_sign": {"agree": 4, "disagree": 0}, "on_each_pair's_order": {"agree": 5, "disagree": 0, "too_close_to_tell": 1}, "mean_difference": 6.2, "mean_absolute_difference_as_percent_of_the_mean_size": 11.6, "mean_absolute_difference_in_changes_between_members_as_percent_of_their_mean_size": 9.2}, "ωB97M-V in C-PCM against ωB97M-V": {"on_each_member's_sign": {"agree": 4, "disagree": 0}, "on_each_pair's_order": {"agree": 4, "disagree": 0, "too_close_to_tell": 2}, "mean_difference": -1.38, "mean_absolute_difference_as_percent_of_the_mean_size": 6.2, "mean_absolute_difference_in_changes_between_members_as_percent_of_their_mean_size": 29.8}}}]}